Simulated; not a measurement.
{"formula": "Hf2(PO4)2(SeO4)", "space_group": "Cc", "property": "effective masses", "method": {"name": "r²SCAN without spin–orbit coupling or phonons, as the bare bands' conductivity masses, averaged over each edge's carriers at 300 K", "program": "The DFT code and BoltzTraP2 26.3.1", "known_error": "We have no test on bands as narrow as its holes', whose masses depend strongly on the functional, and whose real carriers often hop as small polarons, while in our tests the electrons' masses of 12 semiconductors were 8% off HSE06's."}, "notes": ["A carrier's mass is the harmonic mean over directions.", "The distance to the next band is the least at one k-point, among the states within 0.1 eV of the edge.", "Values are capped at 50 mₑ. A heavier mass is only rough, and the interpolation's noise can make it far too light.", "Coordinates of k are in the reciprocal axes of the conventional cell.", "The remaining notes are on the crystal's structure and ground state.", "The gap in r²SCAN is typically 20 to 30% too narrow, by our tests."], "structure": {"cell": {"a": 15.442, "b": 8.964, "c": 9.235, "beta": 124.06}, "sites": [["Hf", "4a", 0, 0.2312, 0], ["Hf", "4a", 0.2149, 0.2538, 0.6418], ["P", "4a", 0.1117, 0.0278, 0.8258], ["P", "4a", 0.2473, 0.394, 0.3248], ["Se", "4a", 0.4584, 0.0964, 0.8064], ["O", "4a", 0.032, 0.0687, 0.1691], ["O", "4a", 0.0478, 0.1243, 0.8707], ["O", "4a", 0.0615, 0.3224, 0.4691], ["O", "4a", 0.1467, 0.3216, 0.173], ["O", "4a", 0.1696, 0.1284, 0.7741], ["O", "4a", 0.1862, 0.0719, 0.4803], ["O", "4a", 0.2548, 0.3685, 0.4962], ["O", "4a", 0.2425, 0.4373, 0.7897], ["O", "4a", 0.3451, 0.3292, 0.3436], ["O", "4a", 0.3637, 0.1678, 0.814], ["O", "4a", 0.4623, 0.0831, 0.3306], ["O", "4a", 0.4433, 0.1259, 0.6201]], "relaxed_in": "r²SCAN", "starting_structure": "a guess, made by putting other elements into another crystal's structure, and relaxing or resizing it with learned potentials"}, "values": {"electron_mass_mₑ": 1.9, "electron_masses_by_direction_mₑ": {"at 2° from the normal to the bc plane": 0.73, "at 2° from c": 9.6, "along b": 13}, "electron_density_of_states_mass_mₑ": 3.3, "effective_density_of_conduction_states_at_300_K_per_cm3": 1.5e+20, "conduction_bottom_at": "Γ", "distance_to_the_next_conduction_band_eV": 0.26, "hole_mass_mₑ": 6.7, "hole_masses_by_direction_mₑ": {"along c": 2.6, "along b": 19, "normal to the bc plane": "over 50"}, "hole_density_of_states_mass_mₑ": 7.2, "effective_density_of_valence_states_at_300_K_per_cm3": 4.8e+20, "valence_top_at": "zone-boundary point k = (1, 0, 0)", "distance_to_the_next_valence_band_eV": 0.07}, "ground_state": {"method": "r²SCAN", "program": "dft", "energy_above_hull_meV_per_atom": 0, "magnetic_order": "none"}, "notes_on_the_results": {"notes": ["Holes, whose edge lies at the zone-boundary point k = (1, 0, 0): 2.59 mₑ along c, 19.3 along b and 83 normal to the bc plane, with a harmonic mean of 6.66. Their density-of-states mass, with all bands and valleys, is 7.19 mₑ. At the edge's own wavevector, the next band lies 0.26 eV lower. Among the states within 0.1 eV of the edge, that vertical distance falls to about 0.07 eV."]}, "run_times": {"this_property": ["r²SCAN single point with band energies, 5 runs (34 atoms, 24 k-points): from 27 s (bands at 39 k-points) to 3.2 min (bands at 320 k-points) on 16 vCPUs (AMD EPYC), summing to 11 min.", "BoltzTraP2, band interpolation and Boltzmann transport (34 atoms, 10 bands, 543 irreducible k-points): 4 s on 4 vCPUs (AMD EPYC).", "Together these used 2.9 vCPU-hours."]}}